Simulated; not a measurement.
{"formula": "Cs3AuPo", "space_group": "P6_3/m", "property": "plasma frequency and Fermi velocity", "method": {"name": "r²SCAN+rVV10", "program": "The DFT code and BoltzTraP2 26.3.1", "known_error": "In our tests on 28 metals, its plasma frequencies missed the measured ones by 13% in the median and were mostly too high, most of all in the magnets Fe and FeSn, at 1.7 and 2.6 times the measured."}, "notes": ["The remaining notes are on the crystal's structure and ground state.", "Nearly all the compounds of Po from which the hull is built are copies of like elements' compounds, so a missing competing phase is likelier than usual."], "caution": "Some of these results are doubtful; see the notes after them.", "values": {"plasma_frequency_eV": null, "rms_fermi_velocity_1e5_m_per_s": null, "resistivity_times_mean_free_path_1e-16_ohm_m2": null}, "structure": {"cell": {"a": 10.068, "c": 5.436}, "sites": [["Cs", "6h", 0.3711, 0.077, 0.25], ["Au", "2a", 0, 0, 0.25], ["Po", "2c", "1/3", "2/3", 0.25]], "relaxed_in": "r²SCAN+rVV10", "starting_structure": "a guess, made by putting other elements into another crystal's structure, with its cell estimated from like compounds, by learned potentials and a fit to DFT's volumes"}, "ground_state": {"method": "r²SCAN+rVV10", "program": "dft", "energy_above_hull_meV_per_atom": 24, "magnetic_order": "none"}, "notes_on_the_results": {"notes": ["The sums over the Fermi surface are at 300 K, without spin–orbit coupling. The plasma frequency is Drude's, unscreened. All electrons are taken to have one mean free path λ, which isn't calculated. Correlations that make electrons heavier are left out. The figures below failed a check, so they are only a guide, and aren't given as values.", "The plasma frequency is 0.62 eV in the ab plane and 3.03 along c, with a root mean square of 1.82. The root-mean-square velocity is 4.90 × 10⁵ m/s. On their own k-mesh, these sums have 0.25 states per eV and atom at the Fermi level.", "The resistivity times λ is 348 × 10⁻¹⁶ Ω m² in the ab plane and 35.9 along c, with a harmonic mean of 89.2.", "These figures fail our check of the slopes at some points, where the interpolated ones are about 7% too shallow.", "The remaining notes are on the crystal's structure and ground state.", "The crystal's relaxation began in space group P2_1/m with 10 atoms in the primitive cell, and ended within 0.03 Å of the higher symmetry of space group P6_3/m."]}, "run_times": {"this_property": ["r²SCAN+rVV10 single point with band energies, 24 runs (10 atoms, 96 k-points): from 43 s (bands at 136 k-points) to 5.7 min (bands at 1,855 k-points) on 16 vCPUs (Intel Xeon), summing to 69 min.", "BoltzTraP2, band interpolation and Boltzmann transport, 5 runs (10 atoms, 3 bands): from 2 s (48 irreducible k-points) to 24 s (2,507 irreducible k-points) on 4 vCPUs (Intel Xeon), summing to 35 s.", "BoltzTraP2, band interpolation and Boltzmann transport, 2 runs (10 atoms, 3 bands): 2.1 min (6,838 irreducible k-points) and 11 min (14,838 irreducible k-points) on 32 vCPUs (Intel Xeon).", "Together these used 25 vCPU-hours."]}}